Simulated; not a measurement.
{"step": "Rh(MeCp)* → Rh(cyclo[C(CH2)CHCHCHCH])* + H*", "abbreviations": {"MeCp": "methylcyclopentadienyl, C6H7"}, "face": "Rh(100)", "method": "r²SCAN+rVV10 single points in two plane-wave PAW programs, our DFT code and VASP 6.6.1 (at 600 eV, mostly on its GW or hard potentials, with real-space projectors and from a rough start in RPBE), on a saddle and the minima on its two sides, as rev-vdW-DF2 made them from a learned potential's path. They share the slab of 80 atoms, the k-mesh and the smearing. Both values are without spin, so that they can be compared. rev-vdW-DF2 found no moment at the saddle, though r²SCAN may have a lower, magnetic state. The minima needn't be the lowest states of the reactants and products, and a star marks what is adsorbed. This tests the programs, and says nothing of the functional's own error.", "bonded": {"before": "Rh to 4 Rh; C to 1 Rh (×5)", "top": "Rh to 4 Rh; C to 1 Rh (×5)", "after": "Rh to 4 Rh; H to 1 Rh; C to 1 Rh (×5)"}, "top_above_the_minimum_before_it_eV": {"our DFT code": 0.491, "VASP": 0.491, "difference": "0.000 eV, 0.0% of their mean size"}, "top_above_the_minimum_after_it_eV": {"our DFT code": 1.012, "VASP": 1.014, "difference": "0.002 eV, 0.2% of their mean size"}, "run_times": ["r²SCAN+rVV10 single point on a slab in our DFT code, with a search for lower electronic states, 3 runs (94 atoms): 274 to 707 s each on 16 vCPUs (AMD EPYC, Intel Xeon)."]}